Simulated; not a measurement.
{"reaction": "VOCl3 + H2O2 → VO(OOH)Cl2 + HCl", "what": "Protolysis in the gas: the OOH of H2O2 takes the place of Cl on V, and that leaves with its H.", "about": "One reaction of two uncharged molecules in the gas. The first is a precursor for atomic layer or chemical vapour deposition, a fragment of one or the product of its earlier exchanges, and the other a co-reactant, etchant, by-product or radical that it may meet. Such reactions run where doses overlap, and are only analogues of those on a surface. The reaction was listed by rule, so the same pair may react faster in another way, and its molecules may never have been made. Each is taken as a monomer, though some, such as BH3 and many of Al's, dimerise. Formulas show which atoms are joined, and no multiple bonds.", "method": {"program": "PySCF 2.15.1, in Gaussian basis sets with density fitting. Elements beyond Kr have scalar-relativistic core potentials, and lighter ones no relativity.", "search": "The learned potential OrbMol-v2 searched each molecule's shapes, conformers and spins. It sought the path from random guesses with the bonds half made, and by drawing the free molecules together, and followed each saddle down on both sides. Isomers of one complex are taken to interconvert freely.", "structures": "The lowest few forms of each molecule and the lowest path's saddles were relaxed in ωB97X-D3(BJ), in def2-TZVP with def2-SVP on C and H. So were that path's intermediates, and the reactants' complex and the deepest one where the potential binds them by over 34 kJ/mol, in one whole spin. That functional also gave the harmonic vibrations (by finite differences), the dipoles, the Mayer bond orders and the Hirshfeld charges, whose free atoms are spherical, spin-restricted Hartree–Fock ones.", "energies": "Single points on those structures in def2-TZVPD, with no counterpoise correction. ωB97M-V is the main method, and each molecule has the spin that is lowest in it. Open shells are unrestricted, and so is a singlet saddle, pair's complex or molecule with a partly filled d shell, where ωB97X-D3(BJ) finds that lower. Those states were tested for stability only in that functional, from which the others start. The d⁰ molecules of Cr, Ru and Os were tested too, unless a doubt says otherwise, but are taken as open shells only where all four functionals prefer that by 8 kJ/mol or more, since exact exchange favours it. Other singlet molecules are restricted and untested. r²SCAN has no exact exchange, and usually puts barriers too low. Spin–orbit coupling is left out, but for the levels of free O, OH and halogen atoms, which are from separate first-order PBE0 runs in our DFT code.", "CCSD(T)": "On restricted Hartree–Fock orbitals with a frozen core, in def2-TZVPP, plus MP2's change on going to def2-QZVPP. It isn't extrapolated to a complete basis. Transition metals' outer s and p shells, and the d shells of Ga to Br and In to I, are correlated in these valence bases with no counterpoise correction, which overbinds their saddles and complexes (by up to 26 kJ/mol, or 39%, in a few tests in MP2).", "thermal_terms": "Ideal gases at 1 bar, of rigid rotors with unscaled harmonic vibrations, each in one conformer. The entropy of modes under about 100 cm⁻¹ is damped by Grimme's formula. All the methods share these terms.", "rates": "Transition-state theory from the free reactants over each saddle, with Eckart's tunnelling. That is in series with their meeting, as hard spheres 5 Å across, and with the products' parting, by detailed balance with such a meeting (or for a single product, with its falling apart at kT/h). They're forward rates, in the limit of high pressure, with any complex in a steady state. An error of 10 kJ/mol changes one eightfold at 300 °C. The shared entropies' error can be tenfold too, and isn't in the spread."}, "known_errors": ["Against measurements on small molecules, ωB97M-V missed three of our five marks. Its reaction enthalpies are off by 7 kJ/mol on average (8%) in 27 cases with no transition metal, which passed, and by 20 (24%) in 14 with one, which missed. Its 16 rates of abstraction are off threefold on average, which passed. Its 12 other rates are off twentyfold, and their changes between like cases by 106%, which missed. The worst are its only two of transition metals: Ti(NMe2)4 with NH3 is ten million times too slow, for no known reason, and Fe(CO)4 with H2, which changes spin, 20,000 times too fast. Its 20 activation energies are off by 7 kJ/mol (42%), which missed. In that order CCSD(T), which lacks that Ti case, is off by 6%, 16%, elevenfold, eightfold and 21%. Four more cases have no calculated rate. Nearly all the rates are of silanes and germanes, and none is of Mo, W, Ru, Rh or Ir, nor of an exchange between centres, a silylation, an addition to an oxo or a transfer of O.", "In 47 random cases with a rate, most of them small, a separate search from other random starts gave one over ten times higher in 1 (2%), by 300,000 times, and over ten times lower in 2.", "DFT refines only the potential's lowest saddle for a stage, unless that fails. "], "molecules": {"VOCl3": {"spin": "singlet", "reacting_bonds": ["V–Cl 2.12 Å, order 1.12"], "charges_e": ["V +0.45"], "dipole_D": 0.34, "symmetry_number": 3}, "H2O2": {"spin": "singlet", "reacting_bonds": ["H–O 0.97 Å, order 0.98"], "dipole_D": 1.85, "symmetry_number": 2}, "VO(OOH)Cl2": {"spin": "singlet", "reacting_bonds": ["V–O 1.77 Å, order 1.03; summed over that group's 2 donor atoms, 1.22"], "charges_e": ["V +0.48"], "dipole_D": 2.34, "symmetry_number": 1}, "HCl": {"spin": "singlet", "reacting_bonds": ["H–Cl 1.28 Å, order 0.99"], "dipole_D": 1.26, "symmetry_number": 1}}, "reaction_enthalpy_at_298_K_kJ_mol": {"ωB97M-V": -9.2, "PW6B95-D3(BJ)": -3.3, "PBE0-D3(BJ)": -3.4, "r²SCAN-D4": -16.9, "CCSD(T)": -10.3, "range": "13.6 kJ/mol, 158% of their mean size", "signs": "agree"}, "of_which_zero_point_kJ_mol": -9.1, "reaction_entropy_at_298_K_J_mol_K": -10.7, "ωB97M-V_reaction_free_energy_at_1_bar_kJ_mol": {"100 °C": -5.3, "200 °C": -4.4, "300 °C": -3.6, "400 °C": -3.0}, "paths": [{"whole_spin": "singlet", "tries": 208, "path": "The lowest found. A lower one may exist.", "stages": [{"saddle_between": "the reactants' complex and the products' complex, by descents in DFT", "imaginary_mode_cm-1": "829i", "enthalpy_over_the_free_reactants_at_298_K_kJ_mol": {"ωB97M-V": 45.5, "PW6B95-D3(BJ)": 47.1, "PBE0-D3(BJ)": 41.5, "r²SCAN-D4": 22.4, "CCSD(T)": 44.5, "range": "24.7 kJ/mol, 61% of their mean size", "signs": "agree"}, "of_which_zero_point_kJ_mol": -7.9, "entropy_at_298_K_J_mol_K": -166.0, "parting": ["V–Cl 2.57 Å, order 0.57", "H–O 1.32 Å, order 0.31"], "forming": ["V–O 1.95 Å, order 0.64; summed over that group's 2 donor atoms, 0.81", "H–Cl 1.46 Å, order 0.62"], "charge_on_the_first_reactants_atoms_e": -0.1, "structure_Å": "V 0.00 0.00 0.00; Cl 0.56 -1.01 2.29; Cl 1.56 1.43 0.36; Cl -1.14 1.02 -1.55; O 0.61 -1.18 -0.75; O -1.81 0.70 1.42; H -2.44 1.08 0.78; O -1.63 -0.62 0.88; H -0.81 -1.07 1.82"}]}], "rates": {"°C": [100, 200, 300, 400], "log10_rate_constant_cm3_per_molecule_and_s": {"ωB97M-V": [-21.3, -19.8, -18.8, -18.1], "PW6B95-D3(BJ)": [-21.5, -20.0, -19.0, -18.2], "PBE0-D3(BJ)": [-20.7, -19.4, -18.5, -17.8], "r²SCAN-D4": [-18.0, -17.3, -16.7, -16.3], "CCSD(T)": [-21.1, -19.7, -18.7, -18.0], "range": [3.5, 2.7, 2.3, 1.9]}, "ωB97M-V_log10_chance_per_collision": [-11.9, -10.5, -9.5, -8.8], "ωB97M-V_limited_at_300_°C_by": "a saddle", "ωB97M-V_tunnelling_factor_at_the_highest_saddle": [1.6, 1.3, 1.2, 1.2]}, "run_times": ["search over shapes, conformers and spins, with the learned potential OrbMol-v2, 4 runs (2 to 7 atoms): 10 to 22 s each on 4 vCPUs (AMD EPYC, Intel Xeon).", "ωB97X-D3(BJ) relaxations and vibrations, and single points in four functionals, in PySCF, 2 runs (5 to 7 atoms): 162 to 511 s each on 8 vCPUs (AMD EPYC, Intel Xeon).", "ωB97X-D3(BJ) relaxations and vibrations, and single points in four functionals, in PySCF, 2 runs (2 to 4 atoms): 8 to 23 s each on 4 vCPUs (AMD EPYC).", "search for a reaction's path, with the learned potential OrbMol-v2, 2 runs (9 atoms): 120 to 478 s each on 16 vCPUs (AMD EPYC, Intel Xeon).", "ωB97X-D3(BJ) saddle search and vibrations, and single points in four functionals, in PySCF (9 atoms): 1,923 s on 8 vCPUs (Intel Xeon).", "CCSD(T) in a triple-zeta basis, and MP2 in that and a quadruple-zeta one, in PySCF (9 atoms): 2,095 s on 16 vCPUs (AMD EPYC).", "CCSD(T) in a triple-zeta basis, and MP2 in that and a quadruple-zeta one, in PySCF, 2 runs (5 to 7 atoms): 396 to 822 s each on 8 vCPUs (AMD EPYC, Intel Xeon).", "CCSD(T) in a triple-zeta basis, and MP2 in that and a quadruple-zeta one, in PySCF, 2 runs (2 to 4 atoms): 4 to 10 s each on 4 vCPUs (AMD EPYC)."]}